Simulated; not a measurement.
{"material": "Pnma Sr₂Si(001) on P4₂/mmc PtS(112)", "family": "junctions of semiconductors and insulators", "design": {"substrate": "PtS", "film": "Sr2Si", "fit": 1}, "method": "One abrupt interface between two stoichiometric slabs in vacuum, at 0 K, with the film strained to the substrate. Indices are on the axes of each space group's standard setting. Each crystal was relaxed beforehand in r²SCAN+rVV10 in VASP. The learned potential PET-MAD ranked its faces and endings, and with D3 chose the arrangement, and but for magnetic metals and some other magnets set the film's thinning and inner displacements and each slab's far face, which DFT holds as they are. r²SCAN+rVV10 in our DFT code (PAW, 480 eV, dipole correction) relaxed up to 6 Å on each side of the interface, and the same atoms of each slab alone, for up to three pairs of endings. The values are those of the pair with the highest work of separation less the cost of its two cuts, which is the potential's less what the bare slabs gain in DFT. Band edges are those of the unstrained bulk crystals in HSE06, plus any spin–orbit shift from r²SCAN in VASP, lined up by the atoms' potentials in each slab's middle, and followed to the interface along any field there.", "check_against_measurements": {"summary": "The valence offsets were compared with published measurements on 103 pairs, whatever face was measured, and the conduction offsets on 40, many of them derived from measured gaps. They were 0.91 and 0.93 eV off (root mean square). Half of the valence offsets were within 0.38 eV, but 19 missed by over 1 eV, and the worst by 3.9 eV. Sorted afterwards, those with a face that is said to be made neutral by a partly filled plane, or with a warning of a field, did no better than predicting no change, and those with a gap of over 6 eV were about 1.2 eV off. The work and the dipole are unchecked. About a fifth of the library was added after this comparison: most of its magnets, ordered alloys and semimetals, every crystal of over 24 atoms, and those with Pr, Nd or a noble gas.", "properties": {"valence offset": {"bar": "missed, with a mean error in a change of 0.92 eV, against a bar of 0.35 and 1.76 for predicting no change", "least_change_taken_as_resolved": "0.95 eV"}, "conduction offset": {"bar": "missed, with a mean error in a change of 0.70 eV, against a bar of 0.35 and 1.42 for predicting no change", "least_change_taken_as_resolved": "0.95 eV"}}}, "warnings": ["Nothing tests how far the two crystals would react in time, or whether this interface could be grown. Other faces, endings or oxygen contents can give very different values."], "caution": "Some of these results are doubtful; see the notes after them.", "substrate": {"formula": "PtS", "space_group": "P4_2/mmc", "lattice_lengths_A": [3.476, 3.476, 6.121], "face": "(112)", "cells_in_the_ending": 1, "outer_planes_before_relaxing": "Pt₂S₂, Pt₂S₂ at 1.9 Å", "on_the_relaxed_bare_face": "each element's outermost atom lies at a depth of 0.0 Å for S and 0.3 Å for Pt", "hse06_gap_eV": 1.57, "r2scan_rvv10_gap_without_spin_orbit_coupling_eV": 0.8, "spin_orbit_coupling_included": true, "bare_ionisation_energy_eV": 6.02, "bare_electron_affinity_eV": 4.45}, "film": {"formula": "Sr2Si", "space_group": "Pnma", "lattice_lengths_A": [8.091, 5.12, 9.56], "face": "(001)", "cells_in_the_ending": 1, "outer_planes_before_relaxing": "Sr, SrSi at 0.8 Å, SrSi at 2.5 Å", "on_the_relaxed_bare_face": "each element's outermost atom lies at a depth of 0.0 Å for Sr and 0.8 Å for Si", "note": "The lattice lengths are the unstrained crystal's, and the bare levels the strained film's.", "hse06_gap_eV": 0.79, "r2scan_rvv10_gap_without_spin_orbit_coupling_eV": 0.59, "spin_orbit_coupling_included": true, "bare_ionisation_energy_eV": 2.61, "bare_electron_affinity_eV": 1.82}, "fit": "1 cell of Sr₂Si(001) on 1 of PtS(112), with [010] along [1-10], in 38.6 Å² and 78 atoms; the film is strained by −3.0% and −4.0% in the plane and +2.6% along its normal", "values": {"valence_offset_eV": 0.56, "conduction_offset_eV": -0.21, "work_of_separation_J_per_m2": 2.27, "shortest_distance_across_A": 2.41, "interface_dipole_eV": -2.84, "alignment": "straddling (type I), with the lower conduction edge in Sr₂Si and the higher valence edge in Sr₂Si"}, "standard_errors": {}, "definitions": {"valence_offset_eV": "The film's valence edge less the substrate's.", "conduction_offset_eV": "The film's conduction edge less the substrate's.", "work_of_separation_J_per_m2": "The energy to part the interface into two relaxed slabs, with the film still strained.", "shortest_distance_across_A": "The shortest distance between an atom of the substrate and one of the film.", "interface_dipole_eV": "How far joining raises the film's levels against the substrate's, from where a common vacuum level puts them."}, "search": ["the learned potential PET-MAD, with D3's dispersion, relaxed 32 placings, and has a work of separation of 2.51 J/m² for this one", "PtS ends, before relaxing and in one cell of its face, in Pt₂S₂, Pt₂S₂ at 1.9 Å", "Sr₂Si ends, before relaxing and in one cell of its face, in Sr, SrSi at 0.8 Å, SrSi at 2.5 Å"], "other_endings": [], "bonding": "shortest distance across 2.41 Å (Si–Pt, the film's atom first); contacts within 1.17 times their covalent radii and 0.7 Å of both atoms' shortest: Si–Pt 2.6 per nm² at 2.41 Å, Sr–S 13.0 per nm² at 2.88–3.40 Å, Sr–Pt 7.8 per nm² at 2.88–3.00 Å", "structure": {"cell_A": [[4.916, 0.0, 0.0], [0.0, 7.851, 0.0], [0.0, 0.0, 60.48]], "symbols": "Pt Pt S S Pt Pt S S Pt Pt S S Pt Pt S S Pt Pt S S Pt Pt S S Pt Pt S S Pt Pt S S Pt Pt S S Pt Pt S S Pt Pt S S Pt Pt S S Sr Si Sr Sr Si Sr Sr Si Sr Sr Si Sr Sr Si Sr Sr Si Sr Sr Si Sr Sr Si Sr Sr Si Sr Sr Si Sr", "substrate_atoms": 48, "positions_from_the_learned_potential_A": [[1.02, 1.76, 7.81], [1.43, 5.69, 7.81], [0.08, 3.81, 7.49], [2.36, 7.74, 7.5], [3.74, 0.46, 9.29], [3.63, 4.39, 9.28], [2.49, 2.39, 9.39], [4.88, 6.31, 9.39], [1.19, 6.75, 11.3], [1.26, 2.82, 11.29], [0.01, 0.88, 11.27], [2.45, 4.8, 11.27], [3.69, 5.23, 13.17], [3.69, 1.31, 13.17], [2.46, 7.2, 13.17], [4.92, 3.27, 13.17], [1.23, 3.69, 15.09], [1.23, 7.62, 15.09], [0.0, 5.66, 15.09], [2.46, 1.73, 15.09], [3.69, 2.15, 17.0], [3.69, 6.08, 17.0], [2.46, 4.12, 17.0], [0.0, 0.19, 17.0], [1.23, 0.62, 18.92], [1.23, 4.54, 18.92], [4.92, 2.58, 18.92], [2.46, 6.5, 18.92], [3.69, 6.93, 20.84], [3.69, 3.0, 20.84], [2.46, 1.04, 20.84], [4.92, 4.96, 20.84], [1.23, 5.39, 22.75], [1.23, 1.46, 22.75], [0.0, 7.35, 22.75], [2.46, 3.42, 22.75], [3.67, 3.85, 24.68], [3.65, 7.78, 24.63], [2.44, 5.81, 24.67], [4.89, 1.89, 24.66], [1.24, 2.31, 26.56], [1.26, 6.2, 26.61], [4.9, 4.29, 26.61], [2.43, 0.33, 26.51], [4.08, 0.79, 28.19], [3.67, 4.77, 28.66], [2.67, 2.68, 28.39], [0.19, 6.66, 28.66], [2.83, 2.54, 52.99], [0.37, 0.94, 52.14], [0.37, 5.71, 52.23], [2.83, 0.07, 50.49], [2.83, 4.78, 50.35], [0.37, 2.78, 49.59], [0.37, 6.66, 48.17], [2.83, 0.88, 47.46], [2.83, 4.07, 47.15], [0.37, 1.62, 45.66], [0.37, 4.81, 45.35], [2.83, 6.9, 44.67], [2.83, 2.97, 43.24], [0.37, 0.88, 42.56], [0.37, 5.54, 42.25], [2.83, 0.14, 40.75], [2.83, 4.8, 40.45], [0.38, 2.72, 39.77], [0.37, 6.64, 38.34], [2.83, 0.88, 37.66], [2.83, 4.07, 37.35], [0.37, 1.62, 35.86], [0.37, 4.81, 35.55], [2.83, 6.9, 34.74], [2.82, 2.79, 33.4], [0.36, 0.78, 32.85], [0.35, 5.57, 32.43], [2.5, 7.58, 30.33], [2.82, 4.55, 30.91], [0.36, 2.7, 30.1]], "relaxed_positions_A": [[1.02, 1.76, 7.81], [1.43, 5.69, 7.81], [0.08, 3.81, 7.49], [2.36, 7.74, 7.5], [3.74, 0.46, 9.29], [3.63, 4.39, 9.28], [2.49, 2.39, 9.39], [4.88, 6.31, 9.39], [1.19, 6.75, 11.3], [1.26, 2.82, 11.29], [0.01, 0.88, 11.27], [2.45, 4.8, 11.27], [3.69, 5.23, 13.17], [3.69, 1.31, 13.17], [2.46, 7.2, 13.17], [4.92, 3.27, 13.17], [1.23, 3.69, 15.09], [1.23, 7.62, 15.09], [0.0, 5.66, 15.09], [2.46, 1.73, 15.09], [3.69, 2.15, 17.0], [3.69, 6.08, 17.0], [2.46, 4.12, 17.0], [0.0, 0.19, 17.0], [1.23, 0.62, 18.92], [1.23, 4.54, 18.92], [4.92, 2.58, 18.92], [2.46, 6.5, 18.92], [3.69, 6.93, 20.84], [3.69, 3.0, 20.84], [2.46, 1.04, 20.84], [4.92, 4.96, 20.84], [1.23, 5.39, 22.75], [1.23, 1.46, 22.75], [0.0, 7.35, 22.75], [2.46, 3.42, 22.75], [3.71, 3.85, 24.67], [3.66, 7.77, 24.64], [2.45, 5.8, 24.66], [4.91, 1.88, 24.67], [1.25, 2.28, 26.59], [1.27, 6.18, 26.62], [4.9, 4.26, 26.62], [2.45, 0.31, 26.54], [4.11, 0.8, 28.23], [3.62, 4.79, 28.67], [2.64, 2.66, 28.46], [0.17, 6.64, 28.63], [2.77, 2.59, 53.0], [0.31, 1.0, 52.15], [0.31, 5.77, 52.25], [2.77, 0.13, 50.51], [2.77, 4.84, 50.37], [0.32, 2.84, 49.6], [0.32, 6.72, 48.19], [2.77, 0.94, 47.48], [2.77, 4.13, 47.17], [0.31, 1.68, 45.68], [0.31, 4.87, 45.37], [2.77, 6.96, 44.68], [2.77, 3.03, 43.26], [0.32, 0.94, 42.57], [0.32, 5.6, 42.27], [2.78, 0.2, 40.77], [2.77, 4.86, 40.46], [0.32, 2.78, 39.78], [0.32, 6.7, 38.35], [2.77, 0.94, 37.67], [2.77, 4.13, 37.36], [0.31, 1.68, 35.87], [0.31, 4.87, 35.56], [2.77, 6.96, 34.8], [2.77, 2.88, 33.43], [0.3, 0.86, 32.84], [0.28, 5.66, 32.46], [2.4, 7.7, 30.34], [2.75, 4.68, 30.92], [0.31, 2.8, 30.16]], "largest_force_eV_per_A": 0.03}, "notes_on_the_results": {"warnings": ["The joined cell has next to no gap in r²SCAN, so the offsets depend on how the states there are filled."]}, "run_times": ["structure search with the learned potential PET-MAD and D3 (78 atoms): 196 s on 16 vCPUs (AMD EPYC).", "r²SCAN+rVV10 potentials and edges of a bulk crystal in our DFT code, 2 runs (4 to 12 atoms): 6 to 8 s each on 16 vCPUs (AMD EPYC, Intel Xeon).", "HSE06 band edges of a bulk crystal in our DFT code, 2 runs (4 to 12 atoms): 8 to 10 s each on 16 vCPUs (AMD EPYC, Intel Xeon).", "r²SCAN+rVV10 relaxation of a slab in our DFT code, 2 runs (48 to 78 atoms): 96 to 379 s each on 16 vCPUs (Intel Xeon).", "r²SCAN+rVV10 single point of a slab in our DFT code, 2 runs (48 to 78 atoms): 22 to 187 s each on 16 vCPUs (AMD EPYC, Intel Xeon).", "r²SCAN+rVV10 relaxation of a slab in our DFT code (30 atoms): 137 s on 16 vCPUs (Intel Xeon).", "r²SCAN+rVV10 single point of a slab in our DFT code (30 atoms): 61 s on 16 vCPUs (Intel Xeon)."]}